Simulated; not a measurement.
{"property": "how strain changes a point defect's energies", "host": "β-Ga2O3", "formula": "Ga2O3", "defect": "Si on a site of Ga paired with Zn on a site of Ga", "symbol": "Si_Ga–Zn_Ga", "method": "Plane-wave PAW DFT, in a supercell of 170 sites with one k-point away from Γ, Gaussian smearing of 0.01 eV and no symmetry, at 0 K and without vibrations, dispersion or spin–orbit coupling. Each charge starts from its own lowest site, structure and spin, which a search of many sites, rebonded shapes and random moves had found in r²SCAN and HSE06, without strain and with an older build. HSE06 relaxed the atoms to 0.005 eV/Å without strain, and to 0.01 at each strain of the series. DD-r²SCAN and r²SCAN each moved the atoms again, without strain. Each method has its own lattice and elastic constants, and its cutoff's middle is 510 eV in HSE06, 570 eV in DD-r²SCAN and 570 eV in r²SCAN. DD-r²SCAN is a dielectric-dependent global hybrid on r²SCAN, whose 26.5% of exact exchange is the inverse of r²SCAN's optical permittivity. G₀W₀ gives only the slope of the host's gap, on r²SCAN's orbitals and lattice and among 4×2×2 k-points, and warned that its gap or screening isn't converged. Each relaxed cell was searched for lower electronic states, with an open shell's net spin held. A strained one starts from the unstrained structure and magnetic order, so another form may come lower under strain. Dipoles come from the stress less the perfect supercell's, averaged over the defect's own symmetry. Charged formation energies have Kumagai and Oba's correction, with r²SCAN's static permittivity and its slope in the strain. Their dipoles take the band edge's own slope, in place of the program's estimated offset.", "known_error": "Against measurements, and as a share of their mean size, HSE06 missed the volumes of 12 dopants in Si, Ge, GaAs and diamond by 20% on average, the pressure shifts of 16 levels in Si, Ge, GaAs and InP by 19%, and the traceless dipoles of 6 defects in Si and diamond by 26%, with every clear sign right. Most of those levels' shifts are largely the band's own. No other host was checked, and so no oxide or nitride.", "definitions": "Strain and stress are positive in tension. The conventional cell's a lies along x and its b in the plane of x and y, and tensors are listed as xx, yy, zz, yz, xz and xy. The elastic dipole is minus the formation energy's slope in the strain, with the atoms' chemical potentials fixed. The relaxation volume is that energy's slope in the pressure, where 1 Å³ is 6.24 meV/GPa. It's the crystal's change of volume at a fixed number of sites. An atom's listed neighbours are only its nearest, and may leave out bonds that are over about a tenth longer. A charged defect's values depend on where its electrons go, and have the Fermi level tied to the valence band's top unless they name the conduction band. Where a strain splits either edge, dipoles and slopes take its mean, while the series takes the highest valence state and the lowest conduction one. Under biaxial strain the crystal is a film on the named plane with a free face, and under uniaxial stress a bar along the named direction with free sides, both by linear elasticity. The values hold only for the printed form and its copies under the host's symmetry. Any form on an unlike site or along an unlike bond wasn't strained, though it can lie close in energy and have slopes of the other sign.", "notes": ["All the methods share a supercell and k-point that needn't have the host's symmetry. Where an unpaired electron has nearly equal orbitals to choose from, that can pick one or turn the dipole."], "host_crystal": {"space_group": "C2/m", "a_b_c_Å": {"HSE06": [12.279, 3.042, 5.808], "DD-r²SCAN": [12.163, 3.017, 5.77], "r²SCAN": [12.256, 3.04, 5.809]}, "β_in_HSE06_degrees": 103.8, "volume_per_atom_Å3": {"HSE06": 10.53, "DD-r²SCAN": 10.28, "r²SCAN": 10.51}, "bulk_modulus_GPa": {"HSE06": 181, "DD-r²SCAN": 197, "r²SCAN": 181}, "elastic_constants_in_HSE06_GPa": {"C11": 246, "C12": 127, "C13": 135, "C15": -19, "C22": 357, "C23": 81, "C25": 14, "C33": 358, "C35": 8, "C44": 52, "C46": 18, "C55": 76, "C66": 99}, "band_gap_eV": {"HSE06": 4.19, "DD-r²SCAN": 5.74, "r²SCAN": 3.02}, "gap_under_pressure_meV_per_GPa": {"HSE06": 46.3, "DD-r²SCAN": 44.7, "r²SCAN": 45.0, "G₀W₀": 53.8}, "dipole_to_add_per_unit_charge_for_the_conduction_band_in_HSE06_eV": [8.4, 7.8, 9.0, 0.0, -0.6, 0.0]}, "states": [{"charge": 1, "net_spin_μB": 1, "structure_in_HSE06": {"point_group_within_0.04_Å": "1", "in_words": "One Zn has 4 O at 1.88 to 2.03 Å, and lies 0.16 Å from a site of Ga, which in the perfect crystal has 4 neighbours at a mean 1.84 Å. One Si has 4 O at 1.62 to 1.66 Å, and lies on a site of Ga, which in the perfect crystal has 4 neighbours at a mean 1.84 Å. The largest moments, in μB, are 0.69 on O.", "nearest_atoms_Å": ["Zn -0.07 -1.47 0.00", "Si 0.07 1.47 0.00", "O 0.99 0.17 0.28", "O -0.37 1.46 -1.60", "O 0.94 2.85 0.25", "O -1.18 1.48 1.09", "O -0.42 -1.59 -1.83", "O -1.38 -1.59 1.39", "O 1.00 -3.13 0.47"]}, "Bader_charges_and_volumes_in_HSE06": "Zn +1.36 e and 10.0 Å³; Si +3.29 e and 2.9 Å³; the perfect host's Ga +2.01 e and 7.7 Å³; the perfect host's O -1.34 e and 12.4 Å³", "elastic_dipole_eV": {"HSE06": [1.8, -0.3, -4.7, -0.3, 1.3, 0.2], "DD-r²SCAN": [1.4, -0.4, -3.7, -0.2, 1.4, 0.2], "r²SCAN": [-0.2, -1.5, -5.2, -0.2, 1.2, 0.2]}, "relaxation_volume_Å3": {"HSE06": -0.5, "DD-r²SCAN": -0.3, "r²SCAN": -1.6}, "relaxation_volume_with_the_Fermi_level_at_the_conduction_band_Å3": {"HSE06": 6.9, "DD-r²SCAN": 6.8, "r²SCAN": 5.6}, "slopes_of_the_formation_energy": {"meV_per_%_of_biaxial_strain": {"(0 0 1)": {"HSE06": -44, "DD-r²SCAN": -36, "r²SCAN": -18}}, "meV_per_%_of_strain_under_uniaxial_stress": {"[1 0 0]": {"HSE06": -38, "DD-r²SCAN": -32, "r²SCAN": -24}}}}, {"charge": 0, "net_spin_μB": 0, "structure_in_HSE06": {"point_group_within_0.1_Å": "1", "in_words": "One Si has 4 O at 1.62 to 1.66 Å, and lies on a site of Ga, which in the perfect crystal has 4 neighbours at a mean 1.84 Å. One Zn has 4 O at 1.91 to 1.99 Å, and lies on a site of Ga, which in the perfect crystal has 4 neighbours at a mean 1.84 Å.", "nearest_atoms_Å": ["Si 0.02 -1.51 -0.01", "Zn -0.02 1.51 0.01", "O 0.95 -0.21 0.28", "O -0.42 -1.51 -1.60", "O -1.23 -1.52 1.09", "O 0.89 -2.89 0.24", "O -0.48 1.54 -1.84", "O 1.02 3.09 0.33", "O -1.41 1.54 1.39"]}, "Bader_charges_and_volumes_in_HSE06": "Si +3.29 e and 2.9 Å³; Zn +1.35 e and 10.0 Å³", "elastic_dipole_eV": {"HSE06": [-2.0, -2.4, -3.3, 0.1, 0.5, -0.1], "DD-r²SCAN": [-2.2, -2.5, -3.7, 0.0, 0.6, -0.1], "r²SCAN": [-2.2, -2.6, -3.7, 0.0, 0.6, -0.1]}, "relaxation_volume_Å3": {"HSE06": -2.2, "DD-r²SCAN": -2.2, "r²SCAN": -2.4}, "slopes_of_the_formation_energy": {"meV_per_%_of_biaxial_strain": {"(0 0 1)": {"HSE06": 23, "DD-r²SCAN": 23, "r²SCAN": 24}}, "meV_per_%_of_strain_under_uniaxial_stress": {"[1 0 0]": {"HSE06": 1, "DD-r²SCAN": 1, "r²SCAN": 0}}}}], "levels": [{"transition": "(+1/0)", "above_the_valence_band_eV": {"HSE06": 0.74, "DD-r²SCAN": 1.44, "r²SCAN": 0.09}, "growth_of_its_distance_from_the_valence_band_meV_per_GPa": {"HSE06": -11, "DD-r²SCAN": -11, "r²SCAN": -5}, "growth_of_its_distance_from_the_conduction_band_meV_per_GPa": {"HSE06": 57, "DD-r²SCAN": 56, "r²SCAN": 50}}], "agreement_of_the_methods": "Each of the defect's volumes and slopes has 3 methods. Of the 8 that aren't close to zero, they agree on every sign, and their range is a median 28% of the largest size. They agree on the order of the charges' volumes.", "series_in_HSE06": {"hydrostatic_pressure": {"volume_change_%": [-1.5, 0.0, 1.5], "pressure_GPa": [2.8, 0.0, -2.63], "band_gap_eV": [4.316, 4.19, 4.065], "charge_+1": {"change_in_formation_energy_meV": [-10, 0, 6], "the_same_at_the_conduction_band_meV": [116, 0, -119], "mean_distance_from_Zn_to_its_4_nearest_O_Å": [1.937, 1.948, 1.959], "mean_distance_from_Si_to_its_4_nearest_O_Å": [1.644, 1.648, 1.651]}, "charge_0": {"change_in_formation_energy_meV": [-39, 0, 35], "mean_distance_from_Si_to_its_4_nearest_O_Å": [1.644, 1.648, 1.651], "mean_distance_from_Zn_to_its_4_nearest_O_Å": [1.935, 1.945, 1.955]}, "(+1/0)_above_the_valence_band_eV": [0.707, 0.737, 0.765]}, "biaxial_strain_on_(0 0 1)": {"strain_%": [-2.0, -1.0, 0.0, 1.0, 2.0], "stress_GPa": [-7.17, -3.62, 0.0, 3.62, 7.17], "volume_change_per_unit_strain": 1.39, "band_gap_eV": [4.386, 4.293, 4.19, 4.038, 3.861], "rise_of_the_valence_top_beyond_its_mean_slope_meV": [-2, -1, 0, 41, 98], "charge_+1": {"change_in_formation_energy_meV": [65, 39, 0, -8, -10], "the_same_at_the_conduction_band_meV": [261, 142, 0, -160, -339], "mean_distance_from_Zn_to_its_4_nearest_O_Å": [1.932, 1.939, 1.948, 1.958, 1.968], "mean_distance_from_Si_to_its_4_nearest_O_Å": [1.642, 1.645, 1.648, 1.65, 1.653]}, "charge_0": {"change_in_formation_energy_meV": [-50, -25, 0, 21, 37], "mean_distance_from_Si_to_its_4_nearest_O_Å": [1.642, 1.645, 1.648, 1.651, 1.654], "mean_distance_from_Zn_to_its_4_nearest_O_Å": [1.928, 1.936, 1.945, 1.955, 1.965]}, "(+1/0)_above_the_valence_band_eV": [0.621, 0.673, 0.737, 0.766, 0.783]}, "uniaxial_stress_along_[1 0 0]": {"strain_%": [-1.0, 0.0, 1.0], "stress_GPa": [-1.6, 0.0, 1.59], "volume_change_per_unit_strain": 0.39, "band_gap_eV": [4.221, 4.19, 4.157], "charge_+1": {"change_in_formation_energy_meV": [37, 0, -38], "the_same_at_the_conduction_band_meV": [68, 0, -71], "mean_distance_from_Zn_to_its_4_nearest_O_Å": [1.948, 1.948, 1.949], "mean_distance_from_Si_to_its_4_nearest_O_Å": [1.647, 1.648, 1.649]}, "charge_0": {"change_in_formation_energy_meV": [-2, 0, 1], "mean_distance_from_Si_to_its_4_nearest_O_Å": [1.647, 1.648, 1.649], "mean_distance_from_Zn_to_its_4_nearest_O_Å": [1.944, 1.945, 1.946]}, "(+1/0)_above_the_valence_band_eV": [0.698, 0.737, 0.775]}}, "run_times": ["HSE06 relaxation and search for lower states of the perfect supercell, in the DFT code (170 atoms): 29 s on one H200.", "HSE06 relaxation and search for lower states, in the DFT code, 2 runs (170 atoms): 31 to 37 s each on one H100.", "HSE06 relaxations and searches for lower states under strain of the perfect supercell, in the DFT code, 2 runs (170 atoms): 53 to 57 s each on one H200.", "HSE06 relaxations and searches for lower states under strain of the perfect supercell, in the DFT code (170 atoms): 91 s on one H100.", "HSE06 relaxations and searches for lower states under strain, in the DFT code, 2 runs (170 atoms): 188 to 218 s each on one H100.", "DD-r²SCAN relaxation and search for lower states of the perfect supercell, in the DFT code (170 atoms): 42 s on one H200.", "DD-r²SCAN relaxation and search for lower states, in the DFT code, 2 runs (170 atoms): 42 to 51 s each on one H100.", "r²SCAN relaxation and search for lower states of the perfect supercell, in the DFT code (170 atoms): 139 s on 8 vCPUs (AMD EPYC).", "r²SCAN relaxation and search for lower states, in the DFT code, 2 runs (170 atoms): 234 to 514 s each on 8 vCPUs (AMD EPYC 9755)."]}